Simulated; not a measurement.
{"film": "amorphous In–Ga–Zn oxide (In:Ga:Zn = 2:3:1)", "defect": "one added O", "series": "Added O atoms in amorphous In–Ga–Zn oxide (In:Ga:Zn = 2:3:1), from site to site", "method": "Plane-wave PAW DFT in our DFT code, at the one k-point (¼, ¼, ¼) and at the film's own fixed lattice. r²SCAN found the structures, with the middle of a smooth cutoff at 330 eV in the searches and then at 540 eV. HSE06, DD-PBE0 and HISS are single points at those structures, at 510 eV. DD-PBE0 has 1/ε∞ = 0.282 of exact exchange, by the film's calculated ε∞, and HISS is a double range-separated hybrid. An even number of electrons was relaxed without spin, and then tested for a lower magnetic state in r²SCAN, but in the hybrids only at a peroxide's saddles with a narrow gap. \"HSE06, relaxed\" is no single point, but has each structure converged again in HSE06. At each charge DFT relaxed starting structures about the site. Where a first round of those gave a form of the wanted sort, with an even number of electrons, a learned potential proposed more. The lowest form of that sort was taken, which needn't be the lowest in the cell. Where hops were searched, it then settled, step by step, into any lower minimum that it reaches with its charge kept, either over less than 0.2 eV or, if that minimum is no hop away, by a way no higher than its lowest hop. The film wasn't annealed about it. At −2 the added O is an oxide ion like the rest, and is taken to be the one that is left over when all O are matched to the perfect film's sites by the least movement. At 0 two O are bonded, as a peroxide. The first starts lay within about 3.5 Å of the chosen O, and were followed wherever they relaxed to. The charge −1, which has one hole within 4.2 Å of the added O, was searched from their forms. A single hole counts as trapped if two atoms have at least 0.45 of its spin in r²SCAN, by Hirshfeld's moments. r²SCAN tends to spread a hole, and to distort the film too little about it. It may find none where a hybrid would, and the hybrids' single points may bind one too weakly. That, or a missed form, would make the correlation energy U too low. So a hole was also relaxed in HSE06 directly, with the metals pushed back from one O near the defect, and the spin set there. It began from r²SCAN's lowest minimum, or from the form with no hole, and r²SCAN's starts may include its result. In \"HSE06, relaxed\", levels and comparisons between sites take the lower of the two forms, unless that hole went over 4.2 Å away. Where it's over 0.1 eV the lower, those comparisons leave out the other methods' values that involve this charge, as a film's means always do. They leave out those values in every method where HSE06's hole didn't stay at the defect, and r²SCAN's lies over 0.2 eV above one that spread or went elsewhere. A hop moves the defect by over 1.5 Å, or changes which anions are bonded to each other. It keeps its charge all the way, and in r²SCAN has a barrier back of at least 0.15 eV. Ways on which the charge leaves for a band weren't aimed at, and don't count. An oxide ion often moves by pushing on the next, so any O within 3 Å of it may make that move. But where the spare's own place moves no more than 1.5 Å, it's called a rearrangement, and isn't ranked among the ion's hops. A peroxide's paths were searched without spin, so a lower one on which its two holes part would be missed. A hop's barrier is r²SCAN's highest saddle over the start, with no zero-point energy or correction for images. Where it has several, those within 0.1 eV of that one were tested too, and some lower ones, as where its prefactor is large. So was every saddle at which a peroxide's bond is over 1.6 Å long, or shared with a third O, as the hybrids raise those. Its rate adds the waiting time over any of them that lengthens the wait by a quarter or more in some method. An untested one may still be the slowest. A rate is along that one way, and counts no time in any minimum but the start. A hop's end may fall further. A single hop may be undone, so these aren't the activation energies of diffusion. Climbing-image nudged elastic bands (NEBs) ran towards the likeliest neighbouring minima. A saddle was sought at each hump, and any that converged was relaxed down both sides, until saddles, or NEBs with no hump, joined the two ends, or a few rounds had run. The lowest hops found are given, with each sort of end in turn. Rates are from harmonic transition-state theory with quantum modes and no thermal expansion, times Skodje and Truhlar's tunnelling factor for a parabolic barrier. A prefactor is one saddle's rate divided by exp(−barrier/kT), so it includes the zero-point energy, which the barrier leaves out. Every method's rate has r²SCAN's prefactor, in which any other mode within 15 cm⁻¹ of zero counts as 15. The modes are the whole cell's, at the lower cutoff. Structures and charges are r²SCAN's. A way that was still unjoined after a few rounds of NEBs was dropped, unless those put it under every joined hop, in which case more were run. In, Ga and Zn count as bonded to O, F or N within 2.65, 2.35 and 2.5 Å, and to Cl within 0.35 more. Two anions are bonded within 2.1 Å, or 2.3 with Cl. A metal's count of O leaves out an added O₂. Its bond to O is broken or made if it passes that length by 0.15 Å on both sides.", "film's_making": "The film is modelled by 8 cubic, periodic and stoichiometric cells of 174 atoms, with no surface and no hydrogen of their own. A learned potential cooled each from a melt, at 10 K/ps from 1,900 to 700 K, at no pressure. r²SCAN relaxed the cells to zero pressure, though a cube keeps a shear stress of about 1 GPa, and aged them: it put a vacancy (neutral, and +2) or a proton at each O, or a hydride beside each metal atom, relaxed, undid that and relaxed again, and kept any form that was over 0.04 eV lower with no O–O or metal–metal bond. A wider search can still find lower ones. A sputtered or ALD film isn't made so, and its structure may differ.", "known_errors": "At 14 sites of seven such defects in two compositions, r²SCAN's search was repeated with about twice the starts and paths. Two, of F and Cl in an O's place, found lower starts and hadn't ended. Of the others' 14 lowest barriers, eight stayed within 0.05 eV, and six fell, by 3 to 23%, so a lower hop is often missed. Converged again in cells four times as large, in r²SCAN at the lower cutoff, 13 barriers moved by 0.06 eV (root mean square; 4% of their mean), and one of them by about 20%. Another, which moves 26 atoms, didn't converge there. At the same structures, 94 r²SCAN barriers, none of them O₂'s, differed in VASP by 0.05 eV (root mean square; 4% of their mean), and the oxide ion's by 9%. Against the RPA at the same structures, 131 barriers of F, Cl, N₂ and the oxide ion differed by 8% in r²SCAN, 4% in HSE06, 5% in DD-PBE0 and 14% in HISS (root mean squares, over their mean of 1.3 eV). But 31 of a peroxide were on average 5% under the RPA's in r²SCAN, and 28% over it in HSE06, 33% in DD-PBE0 and 55% in HISS. These defects' prefactors weren't tested, and nor was the harmonic approximation.", "lab_check": "We know of no measured barrier or rate that is surely this defect's, so these values are unchecked.", "cell": {"atoms": "In24 Ga36 Zn12 O102", "side_Å": 12.95, "film's_density_g/cm³": 5.81}, "site": "cell 3, site 127, an O that was chosen at random, apart from its cell's others", "charges": [{"charge": "−2", "start": {"it_is": "an oxide ion", "its_anions": [{"atom": "O", "its_metals_(and_how_many_O_each_has)": "Ga at 1.85 Å (5 O), Ga at 1.90 Å (5 O), Zn at 1.93 Å (4 O)", "Bader_charge_e": -1.31}]}, "other_charges'_lowest_forms,_with_electrons_at_the_conduction_edge": {"0": {"away_Å": 6.1, "over_this_start,_with_that_move_but_no_barrier_eV": {"r²SCAN": 2.12, "HSE06": 2.4, "DD-PBE0": 3.24, "HISS": 3.16, "HSE06, relaxed": 2.48}}, "−1": {"away_Å": 0.2, "over_this_start,_with_that_move_but_no_barrier_eV": {"r²SCAN": 1.16, "HSE06": 1.46, "DD-PBE0": 1.89, "HISS": 1.92, "HSE06, relaxed": 1.52}}}, "search": "22 relaxations at neighbouring places, 18 NEBs and 20 saddles, some of which may be the same", "hops": [{"hop": "the spare oxide ion moves on", "the_spare's_place_moves,_whichever_O_takes_it,_by_Å": 3.64, "saddles_on_the_way": 1, "film's_change": {"furthest_move": "O by 1.54 Å", "move_over_0.5_Å": "5 O, 1 Ga, 1 Zn and 1 In", "bonds_broken": "1 In–O, 2 Ga–O and 3 Zn–O", "bonds_made": "2 In–O, 3 Ga–O and 2 Zn–O"}, "saddle": {"its_unstable_mode_moves_most": "O", "moving_O's_metals": "In at 2.02 Å (4 O), In at 2.14 Å (5 O)", "atoms_within_3.5_Å_of_the_moving_O_xyz": "O 0.00 0.00 0.00; In -1.16 1.15 -1.19; In 1.93 -0.46 -0.81; Ga -0.37 0.21 2.45; O -2.04 0.10 1.76; In -2.47 -1.45 0.22; O 0.45 1.38 -2.50; O 2.56 -0.54 1.25; O -0.94 -2.72 -0.41; O 0.75 1.65 2.35; O 0.10 -1.59 2.52; O -3.07 0.29 -0.82; O 1.39 -1.54 -2.54; Ga 1.84 -1.95 2.11; Zn -0.01 -2.70 -2.08; O 3.04 1.39 -0.77", "imaginary_wavenumber_cm⁻¹": 53}, "end": {"it_is": "an oxide ion", "its_anions": [{"atom": "O", "its_metals_(and_how_many_O_each_has)": "Ga at 1.89 Å (4 O), In at 2.06 Å (4 O), In at 2.17 Å (5 O)", "Bader_charge_e": -1.29}]}, "end_over_the_start_eV": {"r²SCAN": 0.61, "HSE06": 0.52, "DD-PBE0": 0.49, "HISS": 0.38, "HSE06, relaxed": 0.54}, "barrier_eV": {"r²SCAN": 0.82, "HSE06": 0.77, "DD-PBE0": 0.76, "HISS": 0.73, "HSE06, relaxed": 0.8}, "barrier's_range_across_methods": {"eV": 0.09, "percent_of_their_mean": 11}, "zero-point_change_eV": 0.02, "rates": {"100 °C": {"prefactor_THz": 1.4, "log10_of_the_rate_per_second": {"r²SCAN": 1.1, "HSE06": 1.7, "DD-PBE0": 1.8, "HISS": 2.3, "HSE06, relaxed": 1.4}, "range_in_decades": 1.2}, "250 °C": {"prefactor_THz": 1.7, "log10_of_the_rate_per_second": {"r²SCAN": 4.4, "HSE06": 4.8, "DD-PBE0": 4.9, "HISS": 5.2, "HSE06, relaxed": 4.5}, "range_in_decades": 0.9}, "400 °C": {"prefactor_THz": 1.8, "log10_of_the_rate_per_second": {"r²SCAN": 6.1, "HSE06": 6.5, "DD-PBE0": 6.5, "HISS": 6.8, "HSE06, relaxed": 6.3}, "range_in_decades": 0.7}}}, {"hop": "the spare oxide ion moves on", "the_spare's_place_moves,_whichever_O_takes_it,_by_Å": 5.8, "saddles_on_the_way": 1, "film's_change": {"furthest_move": "O by 1.80 Å", "move_over_0.5_Å": "6 O, 2 In and 1 Zn", "bonds_broken": "1 In–O, 2 Ga–O and 2 Zn–O", "bonds_made": "2 In–O and 1 Ga–O"}, "saddle": {"its_unstable_mode_moves_most": "O", "moving_O's_metals": "Ga at 1.79 Å (4 O), Zn at 1.96 Å (4 O), Zn at 2.11 Å (5 O)", "atoms_within_3.5_Å_of_the_moving_O_xyz": "O 0.00 0.00 0.00; Ga 0.50 -0.57 1.62; Zn -0.84 1.60 -0.76; Zn -1.01 -1.42 -1.19; O 0.69 -2.44 -0.97; O -2.64 -0.76 -0.15; Ga 2.11 -1.31 -1.44; O 0.78 2.49 -1.35; O 1.61 0.59 2.48; Ga -2.45 -0.68 1.66; O -0.92 -0.80 2.81; O 1.23 -2.29 1.70; O -0.19 -0.82 -2.99; O -2.14 1.09 -2.18; O 2.56 0.39 -2.13; O -1.69 2.93 0.37", "imaginary_wavenumber_cm⁻¹": 57}, "end": {"it_is": "an oxide ion", "its_anions": [{"atom": "O", "its_metals_(and_how_many_O_each_has)": "Ga at 1.90 Å (5 O), Zn at 1.91 Å (4 O), Zn at 1.92 Å (4 O), In at 2.18 Å (7 O)", "Bader_charge_e": -1.29}]}, "end_over_the_start_eV": {"r²SCAN": 0.55, "HSE06": 0.58, "DD-PBE0": 0.56, "HISS": 0.48, "HSE06, relaxed": 0.59}, "barrier_eV": {"r²SCAN": 0.83, "HSE06": 0.82, "DD-PBE0": 0.79, "HISS": 0.65, "HSE06, relaxed": 0.82}, "barrier's_range_across_methods": {"eV": 0.19, "percent_of_their_mean": 24}, "zero-point_change_eV": 0.04, "rates": {"100 °C": {"prefactor_THz": 8.8, "log10_of_the_rate_per_second": {"r²SCAN": 1.7, "HSE06": 1.9, "DD-PBE0": 2.3, "HISS": 4.2, "HSE06, relaxed": 1.8}, "range_in_decades": 2.5}, "250 °C": {"prefactor_THz": 12.0, "log10_of_the_rate_per_second": {"r²SCAN": 5.0, "HSE06": 5.2, "DD-PBE0": 5.4, "HISS": 6.8, "HSE06, relaxed": 5.1}, "range_in_decades": 1.8}, "400 °C": {"prefactor_THz": 13.0, "log10_of_the_rate_per_second": {"r²SCAN": 6.9, "HSE06": 7.0, "DD-PBE0": 7.2, "HISS": 8.3, "HSE06, relaxed": 7.0}, "range_in_decades": 1.4}}}], "barriers_of_the_other_hops_that_were_found,_in_r²SCAN_at_the_lower_cutoff_eV": [1.49, 1.77]}, {"charge": "0", "start": {"it_is": "a peroxide ion", "bonds": ["O–O at 1.479 Å"], "its_anions": [{"atom": "O", "its_metals_(and_how_many_O_each_has)": "Ga at 1.93 Å (5 O), In at 2.18 Å (6 O), In at 2.41 Å (6 O)", "Bader_charge_e": -0.76}, {"atom": "O", "its_metals_(and_how_many_O_each_has)": "Ga at 2.04 Å (5 O), Ga at 2.25 Å (6 O)", "Bader_charge_e": -0.69}]}, "other_charges'_lowest_forms,_with_electrons_at_the_conduction_edge": {"−1": {"away_Å": 6.1, "over_this_start,_with_that_move_but_no_barrier_eV": {"r²SCAN": -0.97, "HSE06": -0.94, "DD-PBE0": -1.35, "HISS": -1.24, "HSE06, relaxed": -0.96}}, "−2": {"away_Å": 6.1, "over_this_start,_with_that_move_but_no_barrier_eV": {"r²SCAN": -2.12, "HSE06": -2.4, "DD-PBE0": -3.24, "HISS": -3.16, "HSE06, relaxed": -2.48}}}, "search": "36 relaxations at neighbouring places, 11 NEBs and 13 saddles, some of which may be the same", "hops": [{"hop": "the O–O bond passes to another pair of O", "saddles_on_the_way": 1, "film's_change": {"furthest_move": "O by 1.22 Å", "move_over_0.5_Å": "1 O", "bonds_broken": "1 Ga–O", "bonds_made": "1 In–O"}, "saddle": {"its_unstable_mode_moves_most": "O", "bonds": ["O–O at 1.908 Å", "O–O at 1.945 Å"], "its_anions": [{"atom": "O", "its_metals_(and_how_many_O_each_has)": "Ga at 1.99 Å (6 O), In at 2.11 Å (6 O), In at 2.34 Å (6 O)", "Bader_charge_e": -0.98}, {"atom": "O", "its_metals_(and_how_many_O_each_has)": "Ga at 1.85 Å (5 O), In at 2.11 Å (6 O), In at 2.23 Å (7 O)", "Bader_charge_e": -1.08}, {"atom": "O", "its_metals_(and_how_many_O_each_has)": "Ga at 2.01 Å (6 O), Ga at 2.30 Å (5 O), In at 2.64 Å (7 O)", "Bader_charge_e": -0.71}], "moving_O's_metals": "Ga at 2.01 Å (6 O), Ga at 2.30 Å (5 O), In at 2.64 Å (7 O)", "atoms_within_3.5_Å_of_the_moving_O_xyz": "O 0.00 0.00 0.00; O -1.60 1.00 -0.27; O 1.73 -0.66 0.60; Ga 0.09 1.74 -1.01; Ga 0.13 -1.25 -1.93; O 0.25 0.53 -2.50; In 0.49 -0.85 2.45; O -1.57 -0.62 2.05; In -2.51 -0.89 0.00; Ga 2.38 1.06 0.84; O 1.24 1.21 2.33; O -1.57 -1.99 -1.52; O 2.10 1.98 -0.77; O 0.96 -2.76 -1.00; O -0.15 3.11 0.42; In -2.38 1.56 1.86"}, "end": {"it_is": "a peroxide ion", "bonds": ["O–O at 1.523 Å"], "its_anions": [{"atom": "O", "its_metals_(and_how_many_O_each_has)": "Ga at 1.87 Å (5 O), In at 2.47 Å (7 O)", "Bader_charge_e": -0.71}, {"atom": "O", "its_metals_(and_how_many_O_each_has)": "In at 2.14 Å (7 O), In at 2.24 Å (6 O)", "Bader_charge_e": -0.72}]}, "end_over_the_start_eV": {"r²SCAN": 0.36, "HSE06": 0.27, "DD-PBE0": 0.24, "HISS": 0.15, "HSE06, relaxed": 0.3}, "barrier_eV": {"r²SCAN": 0.68, "HSE06": 1.02, "DD-PBE0": 1.08, "HISS": 1.28, "HSE06, relaxed": 1.04}, "barrier's_range_across_methods": {"eV": 0.6, "percent_of_their_mean": 59}, "notes": ["It has no rates, as the start or the saddle has another imaginary mode, or the saddle none."]}], "barriers_of_the_other_hops_that_were_found,_in_r²SCAN_at_the_lower_cutoff_eV": [0.92, 1.03, 1.57, 1.68, 1.96], "notes": ["In r²SCAN, HSE06, DD-PBE0, HISS and relaxed HSE06, another charge's lowest form lies under the top of every hop that was found, so it may sooner change its charge in a film that has free electrons. Doing so in place may take more."]}], "note_on_the_runs": "A run of rough relaxations has up to four, with the time of all and the steps of the longest.", "run_times": ["rough r²SCAN relaxations of a search, in our DFT code, 15 runs (175 atoms): 272 to 1,145 s each on 4 vCPUs (AMD EPYC, AMD EPYC 9755, Intel Xeon).", "rough r²SCAN bands, with their saddles and descents, in our DFT code, 29 runs (175 atoms): 259 to 8,069 s each on 4 vCPUs (AMD EPYC, AMD EPYC 9755, Intel Xeon).", "r²SCAN saddle search and single point, in our DFT code, 3 runs (175 atoms): 233 to 493 s each on 8 vCPUs (AMD EPYC, Intel Xeon).", "single points in HSE06, DD-PBE0, HISS, with the search for lower states, in our DFT code, 6 runs (175 atoms): 39 to 41 s each on one H100.", "HSE06 saddle search and single point, in our DFT code, 3 runs (175 atoms): 30 to 45 s each on one H100.", "r²SCAN relaxation and single point, in our DFT code, 3 runs (175 atoms): 195 to 272 s each on 8 vCPUs (AMD EPYC, Intel Xeon).", "HSE06 relaxation and single point, in our DFT code, 3 runs (175 atoms): 23 to 26 s each on one H100.", "the whole cell's rough r²SCAN force constants, by finite differences, in our DFT code, 5 runs (175 atoms): 179 to 206 s each on one H100."]}